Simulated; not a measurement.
{"formula": "Gd2YTaO7", "space_group": "Cmcm", "property": "altermagnetism and spin splitting", "method": {"name": "r²SCAN", "program": "dft", "known_error": "Its classing of a given order agreed with a second analysis for all 137 antiferromagnets in our tests, so it is as sure as the calculated order and structure."}, "notes": ["The values leave out spin–orbit coupling.", "The remaining notes are on the crystal's structure and ground state.", "In a wide-gap oxide of Ti, V, Nb, Ta, Mo or W, the gap in r²SCAN is typically 0 to 15% below the measured edge of absorption, by our tests.", "With spin–orbit coupling a gap in r²SCAN is usually too narrow, so it needn't be nearer the real one than the gap without.", "r²SCAN can choose the wrong magnetic order, or give one to a crystal that really has none."], "values": {"is_altermagnet": false, "largest_spin_moment_within_a_sphere_μB": 6.83, "best_other_order_less_best_altermagnet_meV_per_magnetic_atom": -0.9}, "structure": {"cell": {"a": 7.46, "b": 10.611, "c": 7.52}, "sites": [["Gd", "8g", 0.2331, 0.2674, 0.25], ["Y", "4a", 0, 0, 0], ["Ta", "4b", 0, 0.5, 0], ["O", "4c", 0, 0.1352, 0.25], ["O", "4c", 0, 0.4372, 0.25], ["O", "4c", 0, 0.8737, 0.25], ["O", "16h", 0.1957, 0.3767, 0.5315]], "relaxed_in": "r²SCAN", "starting_structure": "a guess, made by putting other elements into another crystal's structure, and relaxing or resizing it with learned potentials"}, "ground_state": {"method": "r²SCAN", "program": "dft", "energy_above_hull_meV_per_atom": 17, "magnetic_order": "antiferromagnetic"}, "notes_on_the_results": {"notes": ["In the calculated order, spins are opposed in all of the Gd–Gd pairs at 3.48 Å and in all at 3.79 Å. The real crystal's pattern can be another.", "It isn't an altermagnet, since an inversion takes one spin's atoms to the other's, which makes the two spins' bands the same at every k-point. Of the orders that were searched, the best altermagnet lies 0.9 meV per Gd higher. That compares the best order of each sort on the structure and k-points of the search's rougher runs, and so leaves out what each gains by relaxing."]}}